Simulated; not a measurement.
{"series": "Adsorption of W(CO)6 on monoclinic ZrO₂(-111)", "what_changes": "how the surface is ended", "about": "These values are gathered from the members' own records, and the series may have further members that aren't given here. A pair of members is compared in the methods that have both. The methods disagree on it if two put it in opposite orders, each by more than any stated margin, and it's otherwise too close to tell if one is within that margin. Signs are counted likewise. A percentage is null where the mean size is within the margin. Agreement between methods doesn't show that they're right.", "quantities": [{"quantity": "adsorption energy, in eV", "methods_and_checks": ["Plane-wave PAW DFT, with one adsorbate in a periodic slab's cell. A learned potential proposed the poses, r²SCAN+rVV10 relaxed the best, and the other functionals took its lowest structure, which they relaxed again on metals and left as it was elsewhere, so another form may be lower in them. Each value is for the lowest structure found in which the adsorbate stays whole, counted from the clean slab and the free adsorbate, and is negative for binding. A member that reacted in every start, or in effect in its lowest structure, is missing. Reactions weren't searched for and no barrier was calculated, so a member with no remark on a lower product may be only metastable too. Members can also differ in their cell, as each one's coverage shows, and unlike surfaces in their slab's thickness and in how fully they're ended."], "members": [{"member": "bare monoclinic ZrO₂(-111)", "note": "0.8 per nm²; O bonded to the surface's Zr at 2.20 Å; its class is unchecked against measurements", "r²SCAN+rVV10": -1.47, "rev-vdW-DF2": -1.04, "RPBE-D3": -0.57, "HSE06-D3": -1.65, "ωB97M-V": -1.39}, {"member": "fluorinated monoclinic ZrO₂(-111), with 18.0 F per nm²", "note": "0.8 per nm²; O bonded to the surface's Zr at 2.48 Å, with 1 Zr–F bond of the slab opened; counted from a metastable form of the clean slab; its class is unchecked against measurements", "r²SCAN+rVV10": -0.69, "rev-vdW-DF2": -0.48, "RPBE-D3": -0.38, "HSE06-D3": -0.84, "ωB97M-V": -0.74}, {"member": "hydroxylated monoclinic ZrO₂(-111), with 4.5 bridging OH per nm²", "note": "0.8 per nm²; O bonded to the surface's Zr at 2.61 Å; its class is unchecked against measurements", "r²SCAN+rVV10": -0.73, "rev-vdW-DF2": -0.52, "RPBE-D3": -0.53, "HSE06-D3": -0.85, "ωB97M-V": -0.77}], "agreement": {"margin": 0.05, "all methods": {"on_each_member's_sign": {"agree": 3, "disagree": 0}, "on_each_pair's_order": {"agree": 1, "disagree": 0, "too_close_to_tell": 2}}, "rev-vdW-DF2 against r²SCAN+rVV10": {"on_each_member's_sign": {"agree": 3, "disagree": 0}, "on_each_pair's_order": {"agree": 2, "disagree": 0, "too_close_to_tell": 1}, "mean_difference": 0.283, "mean_absolute_difference_as_percent_of_the_mean_size": 29.4, "mean_absolute_difference_in_changes_between_members_as_percent_of_their_mean_size": 28.2}, "RPBE-D3 against r²SCAN+rVV10": {"on_each_member's_sign": {"agree": 3, "disagree": 0}, "on_each_pair's_order": {"agree": 1, "disagree": 0, "too_close_to_tell": 2}, "mean_difference": 0.47, "mean_absolute_difference_as_percent_of_the_mean_size": 48.8, "mean_absolute_difference_in_changes_between_members_as_percent_of_their_mean_size": 89.7}, "HSE06-D3 against r²SCAN+rVV10": {"on_each_member's_sign": {"agree": 3, "disagree": 0}, "on_each_pair's_order": {"agree": 2, "disagree": 0, "too_close_to_tell": 1}, "mean_difference": -0.15, "mean_absolute_difference_as_percent_of_the_mean_size": 15.6, "mean_absolute_difference_in_changes_between_members_as_percent_of_their_mean_size": 7.7}, "ωB97M-V against r²SCAN+rVV10": {"on_each_member's_sign": {"agree": 3, "disagree": 0}, "on_each_pair's_order": {"agree": 2, "disagree": 0, "too_close_to_tell": 1}, "mean_difference": -0.00333, "mean_absolute_difference_as_percent_of_the_mean_size": 5.9, "mean_absolute_difference_in_changes_between_members_as_percent_of_their_mean_size": 16.7}}}]}